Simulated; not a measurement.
{"formula": "AuGeP", "space_group": "R3m", "property": "Bader charges", "method": {"name": "r²SCAN, with Bader's analysis of the density", "program": "our DFT code", "known_error": "In our tests on over 100 crystals, our DFT code's and VASP's mean charges of an element differed by 0.01 e in the median, and by about 0.3 e at most, in perchlorates, where our DFT code's match a calculation with all the electrons."}, "notes": ["A Bader charge is not an oxidation state: in a salt it's usually smaller, and in an alloy it also counts how the atoms share the space.", "Our own script averages the atoms' charges, and gives any maximum of the density on a bond between two like atoms of a non-metal or metalloid to those atoms.", "The values leave out spin–orbit coupling.", "The remaining notes are on the crystal's structure and ground state.", "With spin–orbit coupling a gap in r²SCAN is usually too narrow, so it needn't be nearer the real one than the gap without."], "caution": "The crystal's structure or ground state is in some doubt; see the notes after the results.", "structure": {"cell": {"a": 3.599, "c": 17.493}, "sites": [["Au", "3a", 0, 0, 0], ["Ge", "3a", 0, 0, 0.1384], ["P", "3a", 0, 0, 0.8667]], "relaxed_in": "r²SCAN", "starting_structure": "a guess, made by putting other elements into another crystal's structure, and relaxing or resizing it with learned potentials"}, "values": {"mean_charges_e": {"Au": -0.18, "Ge": 0.68, "P": -0.5}, "mean_basin_volumes_Å3": {"Au": 28.1, "Ge": 16.6, "P": 20.6}}, "ground_state": {"method": "r²SCAN", "program": "our DFT code", "energy_above_hull_meV_per_atom": 52, "magnetic_order": "none"}, "notes_on_the_results": {"notes": ["The remaining notes are on the crystal's structure and ground state.", "The crystal lies 52 meV per atom above another structure of this formula, one from our own calculations in space group Cc.", "At its size, the gap in r²SCAN is typically 20 to 40% too narrow, by our tests, and can be under half the real one."]}, "run_times": {"this_property": ["Our DFT code, r²SCAN single point with Bader charges (3 atoms, 784 k-points): 7 s on 4 vCPUs (AMD EPYC)."]}}